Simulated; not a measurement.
{"formula": "BaRh4Sb2O12", "space_group": "I4/m", "property": "elastic stiffness", "method": {"name": "r²SCAN, from the stresses under strains of about 1% with the atoms relaxed, at 0 K", "program": "dft", "known_error": "In our tests of r²SCAN on semiconductors and insulators without moments, the bulk modulus was typically 6% from the measured one (167 crystals), and the shear modulus 4%, mostly too high (57)."}, "notes": ["The constants are the independent ones, in Voigt's notation, with x along a and y in the plane of a and b.", "The values leave out spin–orbit coupling.", "The remaining notes are on the crystal's structure and ground state.", "In our tests on compounds of Rh, Ir, Pd, Pt or Au with oxygen or a halogen, the gap in r²SCAN was typically 30 to 50% narrower than HSE06's, which may itself be too wide."], "values": {"bulk_modulus_GPa": null, "shear_modulus_GPa": null, "young_modulus_GPa": null, "poisson_ratio": null, "elastically_stable": false, "elastic_constants_GPa": {"C11": 101, "C12": 197, "C13": 91.4, "C33": 362, "C44": 59.3, "C66": 32.4, "C16": -44.0}, "density_g_per_cm3": 6.78}, "structure": {"cell": {"a": 10.148, "c": 9.365}, "sites": [["Ba", "4e", 0, 0, 0.2165], ["Rh", "16i", 0.1508, 0.3294, 0.1672], ["Sb", "8h", 0.1656, 0.6447, 0], ["O", "8h", 0.1541, 0.1971, 0], ["O", "8h", 0.1629, 0.4529, 0], ["O", "16i", 0.0465, 0.6669, 0.1648], ["O", "16i", 0.1496, 0.1989, 0.3358]], "relaxed_in": "r²SCAN", "starting_structure": "a guess, made by putting other elements into another crystal's structure, and relaxing or resizing it with learned potentials"}, "ground_state": {"method": "r²SCAN", "program": "dft", "energy_above_hull_meV_per_atom": 0, "magnetic_order": "none"}, "notes_on_the_results": {"notes": ["The crystal is mechanically unstable, and has no moduli: a strain in the proportions ε₁ = 1, ε₂ = −1, ε₆ = 0.9 lowers its energy."]}, "run_times": {"this_property": ["r²SCAN relaxation in a fixed cell for the elastic constants, 5 runs (38 atoms, 45 k-points): from 19 s (2 steps) to 82 s (6 steps) on 16 vCPUs (Intel Xeon), summing to 4.2 min."]}}